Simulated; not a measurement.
{"series": "Adsorption of SiH2Cl2 on hexagonal La₂O₃(0001)", "what_changes": "how the surface is ended", "about": "These values are gathered from the members' own records, and the series may have further members that aren't given here. A pair of members is compared in the methods that have both. The methods disagree on it if two put it in opposite orders, each by more than any stated margin, and it's otherwise too close to tell if one is within that margin. Signs are counted likewise. A percentage is null where the mean size is within the margin. Agreement between methods doesn't show that they're right.", "quantities": [{"quantity": "adsorption energy, in eV", "methods_and_checks": ["Plane-wave PAW DFT, with one adsorbate in a periodic slab's cell. A learned potential proposed the poses, r²SCAN+rVV10 relaxed the best, and the other functionals took its lowest structure, which they relaxed again on metals and left as it was elsewhere, so another form may be lower in them. Each value is for the lowest structure found in which the adsorbate stays whole, counted from the clean slab and the free adsorbate, and is negative for binding. A member that reacted in every start, or in effect in its lowest structure, is missing. Reactions weren't searched for and no barrier was calculated, so a member with no remark on a lower product may be only metastable too. Members can also differ in their cell, as each one's coverage shows, and unlike surfaces in their slab's thickness and in how fully they're ended."], "members": [{"member": "bare hexagonal La₂O₃(0001)", "note": "0.8 per nm²; Cl bonded to the surface's La at 3.02 Å; the search also met a lower product of a reaction, at -2.38 eV in r²SCAN+rVV10; its class is unchecked against measurements", "r²SCAN+rVV10": -1.34, "rev-vdW-DF2": -1.08, "RPBE-D3": -0.87, "HSE06-D3": -1.68, "ωB97M-V": -1.36}, {"member": "fluorinated hexagonal La₂O₃(0001), with 15.0 F per nm²", "note": "0.8 per nm²; Cl bonded to the surface's La at 3.36 Å; counted from a metastable form of the clean slab; its class is unchecked against measurements", "r²SCAN+rVV10": -0.6, "rev-vdW-DF2": -0.48, "RPBE-D3": -0.4, "HSE06-D3": -0.74, "ωB97M-V": -0.63}, {"member": "hydroxylated hexagonal La₂O₃(0001), with 10.0 OH per nm²", "note": "0.8 per nm²; Si bonded to the surface's O at 1.64 Å, hydrogen-bonded, with 1 Si–Cl bond much stretched, with 2 La–O bonds of the slab opened; counted from a metastable form of the clean slab; the search also met a lower product of a reaction, at -3.37 eV in r²SCAN+rVV10; its class is unchecked against measurements; its own record has a doubt", "r²SCAN+rVV10": -2.05, "rev-vdW-DF2": -1.82, "RPBE-D3": -1.75, "HSE06-D3": -2.31, "ωB97M-V": -2.0}], "agreement": {"margin": 0.05, "all methods": {"on_each_member's_sign": {"agree": 3, "disagree": 0}, "on_each_pair's_order": {"agree": 3, "disagree": 0}}, "rev-vdW-DF2 against r²SCAN+rVV10": {"on_each_member's_sign": {"agree": 3, "disagree": 0}, "on_each_pair's_order": {"agree": 3, "disagree": 0}, "mean_difference": 0.203, "mean_absolute_difference_as_percent_of_the_mean_size": 15.3, "mean_absolute_difference_in_changes_between_members_as_percent_of_their_mean_size": 9.7}, "RPBE-D3 against r²SCAN+rVV10": {"on_each_member's_sign": {"agree": 3, "disagree": 0}, "on_each_pair's_order": {"agree": 3, "disagree": 0}, "mean_difference": 0.323, "mean_absolute_difference_as_percent_of_the_mean_size": 24.3, "mean_absolute_difference_in_changes_between_members_as_percent_of_their_mean_size": 18.6}, "HSE06-D3 against r²SCAN+rVV10": {"on_each_member's_sign": {"agree": 3, "disagree": 0}, "on_each_pair's_order": {"agree": 3, "disagree": 0}, "mean_difference": -0.247, "mean_absolute_difference_as_percent_of_the_mean_size": 18.5, "mean_absolute_difference_in_changes_between_members_as_percent_of_their_mean_size": 13.8}, "ωB97M-V against r²SCAN+rVV10": {"on_each_member's_sign": {"agree": 3, "disagree": 0}, "on_each_pair's_order": {"agree": 3, "disagree": 0}, "mean_difference": 0.0, "mean_absolute_difference_as_percent_of_the_mean_size": 2.5, "mean_absolute_difference_in_changes_between_members_as_percent_of_their_mean_size": 5.5}}}]}